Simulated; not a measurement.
{"series": "Pairs of P on a site of N with a defect on a site of Ga in wurtzite GaN, at the charge 0", "what_changes": "the partner", "about": "These values are gathered from the members' own records, and the series may have further members that aren't given here. A pair of members is compared in the methods that have both. The methods disagree on it if two put it in opposite orders, each by more than any stated margin, and it's otherwise too close to tell if one is within that margin. Signs are counted likewise. A percentage is null where the mean size is within the margin. Agreement between methods doesn't show that they're right.", "quantities": [{"quantity": "the relaxation volume, in Å³", "methods_and_checks": ["Plane-wave PAW DFT, from supercells' stresses, with each method on its own lattice. Against measurements, and as a share of their mean size, HSE06 missed the volumes of 12 dopants in Si, Ge, GaAs and diamond by 20% on average, the pressure shifts of 16 levels in Si, Ge, GaAs and InP by 19%, and the traceless dipoles of 6 defects in Si and diamond by 26%, with every clear sign right. Most of those levels' shifts are largely the band's own. No other host was checked, and so no oxide or nitride."], "members": [{"member": "B on a site of Ga", "HSE06": 1.2, "DD-r²SCAN": 1.6, "r²SCAN": 1.5}, {"member": "Be on a site of Ga", "HSE06": 6.0, "DD-r²SCAN": 6.2, "r²SCAN": 6.1}, {"member": "Ca on a site of Ga", "HSE06": 24.4, "DD-r²SCAN": 24.2, "r²SCAN": 24.4}, {"member": "Cd on a site of Ga", "HSE06": 21.1, "DD-r²SCAN": 20.9, "r²SCAN": 21.1}, {"member": "Fe on a site of Ga", "HSE06": 14.7, "DD-r²SCAN": 14.7, "r²SCAN": 14.5}, {"member": "Mg on a site of Ga", "HSE06": 16.3, "DD-r²SCAN": 16.1, "r²SCAN": 16.2}, {"member": "Mn on a site of Ga", "HSE06": 14.3, "DD-r²SCAN": 14.4, "r²SCAN": 14.1}], "agreement": {"margin": 0.7, "all methods": {"on_each_member's_sign": {"agree": 7, "disagree": 0}, "on_each_pair's_order": {"agree": 20, "disagree": 0, "too_close_to_tell": 1}}, "DD-r²SCAN against HSE06": {"on_each_member's_sign": {"agree": 7, "disagree": 0}, "on_each_pair's_order": {"agree": 20, "disagree": 0, "too_close_to_tell": 1}, "mean_difference": 0.0143, "mean_absolute_difference_as_percent_of_the_mean_size": 1.3, "mean_absolute_difference_in_changes_between_members_as_percent_of_their_mean_size": 2.8}, "r²SCAN against HSE06": {"on_each_member's_sign": {"agree": 7, "disagree": 0}, "on_each_pair's_order": {"agree": 20, "disagree": 0, "too_close_to_tell": 1}, "mean_difference": -0.0143, "mean_absolute_difference_as_percent_of_the_mean_size": 0.9, "mean_absolute_difference_in_changes_between_members_as_percent_of_their_mean_size": 2.2}}}]}